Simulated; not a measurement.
{"formula": "Zr3Ir2Au3", "space_group": "P-62m", "property": "orbital make-up of the electronic states", "method": {"name": "r²SCAN, with Löwdin's projections of the states", "program": "our DFT code", "known_error": "In our tests on 61 crystals, our DFT code and VASP agreed within 0.05 eV on a centre and 1 point on a share nine times in ten, but another choice of orbitals often changes a share by 10 to 60% of itself, and typically moves a centre by 0.1 eV, or by 0.3 for an early metal's d and 0.7 for a metal's p."}, "notes": ["Our DFT code projects the states on free atoms' orbitals, made orthogonal by Löwdin's method, and our own script averages over energy, so counts and shares are approximate.", "A shell's centre is the mean energy of the middle 80% of its filled states, over all its element's atoms, and its marks are the means around their 10% and 90% points. Its count includes its share of the bonds, so a formally empty shell has one too.", "Energies are from the Fermi level, and states are counted down to −12 eV, or −17 for Zr 4d. A shell may have gaps between its marks, so its centre is a mean and needn't be a level. Weight in a distant band can pull a mark far out, and the centre too.", "Densities of states are of both spins, and are converged to about 5%, except beside narrow peaks and in dips. Those at the Fermi level are averaged over about 0.1 eV, so beside a steep edge they take in its tail.", "The rest of the states lies in shells that aren't named, such as most elements' outer s, or in no orbital, as between the atoms. Most metals' empty p shells aren't projected on, so their neighbours' counts and shares take in part of that weight.", "These states are calculated without spin–orbit coupling, which would split Au 5d and Ir 5d."], "structure": {"cell": {"a": 7.305, "c": 3.225}, "sites": [["Zr", "3f", 0.4088, 0, 0], ["Ir", "2d", "1/3", "2/3", 0.5], ["Au", "3g", 0.7721, 0, 0.5]], "relaxed_in": "r²SCAN", "starting_structure": "a guess, made by putting other elements into a known structure and scaling its cell"}, "values": {"filled_shells": {"Zr 4d": {"electrons_per_atom": 3.0, "centre_eV": -2.96, "lower_mark_eV": -5.9, "upper_mark_eV": -0.4}, "Ir 5d": {"electrons_per_atom": 8.0, "centre_eV": -3.18, "lower_mark_eV": -5.3, "upper_mark_eV": -1.7}, "Au 5d": {"electrons_per_atom": 9.6, "centre_eV": -4.88, "lower_mark_eV": -6.1, "upper_mark_eV": -3.0}}, "states_at_the_fermi_level_per_eV_per_atom": 0.51, "mean_states_per_eV_per_atom_in_ranges_from_the_fermi_level": {"−1.5 to 0 eV": 0.46, "−0.3 to 0 eV": 0.52, "0 to 0.3 eV": 0.52, "0 to 1.5 eV": 0.63}, "shares_at_the_fermi_level_percent": {"Zr 4d": 56, "Ir 5d": 13, "Au 5d": 8, "the rest": 22}, "states_at_the_fermi_level_per_eV_per_atom_of_its_element": {"Zr 4d": 0.76, "Ir 5d": 0.27, "Au 5d": 0.11}}, "ground_state": {"method": "r²SCAN", "program": "our DFT code", "energy_above_hull_meV_per_atom": 6, "magnetic_order": "none"}, "notes_on_the_results": {"notes": ["Within 1.5 eV of the Fermi level the density of states, per eV and atom and averaged over about 0.1 eV, is highest (0.81) at +1.15 eV. Within 1.5 eV of the Fermi level it is lowest (0.32) at −0.70 eV."]}, "run_times": {"this_property": ["Our DFT code, r²SCAN single point with density of states (8 atoms, 396 k-points, 2,420-point k-mesh for the density of states): 69 s on 4 vCPUs (AMD EPYC)."]}}